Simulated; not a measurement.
{"formula": "Au4Ga3Sn", "space_group": "Pmm2", "property": "plasma frequency and Fermi velocity", "method": {"name": "r²SCAN", "program": "Our DFT code and BoltzTraP2 26.3.1", "known_error": "In our tests on 28 metals, its plasma frequencies missed the measured ones by 13% in the median and were mostly too high, most of all in the magnets Fe and FeSn, at 1.7 and 2.6 times the measured."}, "notes": ["BoltzTraP2 interpolated the bands from 4199 irreducible k-points. The sums over the Fermi surface are at 300 K, without spin–orbit coupling. The plasma frequency is Drude's, unscreened. All electrons are taken to have one mean free path λ, which isn't calculated. Correlations that make electrons heavier are left out."], "caution": "The crystal's structure or ground state is in some doubt; see the notes after the results.", "structure": {"cell": {"a": 3.563, "b": 4.031, "c": 10.577}, "sites": [["Au", "1a", 0, 0, 0], ["Au", "1b", 0, 0.5, 0.1999], ["Au", "1c", 0.5, 0, 0.4852], ["Au", "1d", 0.5, 0.5, 0.6767], ["Ga", "1a", 0, 0, 0.7276], ["Ga", "1b", 0, 0.5, 0.4454], ["Ga", "1c", 0.5, 0, 0.2398], ["Sn", "1d", 0.5, 0.5, 0.9343]], "relaxed_in": "r²SCAN", "starting_structure": "a guess, made by putting other elements into another crystal's structure, and relaxing or resizing it with learned potentials"}, "values": {"plasma_frequency_eV": 6.53, "rms_fermi_velocity_1e5_m_per_s": 10.4, "resistivity_times_mean_free_path_1e-16_ohm_m2": 12.5, "lowest_plasma_frequency_eV": 5.15, "highest_plasma_frequency_eV": 7.29, "resistivity_times_mean_free_path_along_best_axis_1e-16_ohm_m2": 10.4, "resistivity_times_mean_free_path_along_worst_axis_1e-16_ohm_m2": 19.3}, "ground_state": {"method": "r²SCAN", "program": "our DFT code", "energy_above_hull_meV_per_atom": 78, "magnetic_order": "none"}, "repeats": [{"of": "a sum over the Fermi surface", "report": ["Fermi surface at 300 K, on the structure that our DFT code relaxed, by BoltzTraP2 on VASP's bands in r²SCAN without spin–orbit coupling.", "The plasma frequency is 7.29 eV along b, 6.95 along a and 5.17 along c, with a root mean square of 6.54. The root-mean-square velocity is 10.4 × 10⁵ m/s. On its own k-mesh and at 300 K, this sum has 0.29 states per eV and atom at the Fermi level.", "With one mean free path for all electrons, the resistivity times that path is 10.4 × 10⁻¹⁶ Ω m² along b, 10.9 along a and 19.3 along c, with a harmonic mean of 12.5.", "Each run chooses its own uniform k-mesh, which here has 29,304 points, so part of any difference from another run may be the mesh's."], "run_times": {"this_calculation": ["BoltzTraP2, band interpolation and Boltzmann transport, 4 runs (8 atoms): from 17 s (7 bands, 90 irreducible k-points) to 36 s (9 bands, 1,555 irreducible k-points) on 4 vCPUs (AMD EPYC), summing to 1.7 min.", "BoltzTraP2, band interpolation and Boltzmann transport (8 atoms, 9 bands, 4,199 irreducible k-points): 96 s on 32 vCPUs (AMD EPYC)."]}}], "notes_on_the_results": {"notes": ["The plasma frequency is 7.29 eV along b, 6.95 along a and 5.15 along c, with a root mean square of 6.53. On their own k-mesh, these sums have 0.29 states per eV and atom at the Fermi level.", "The resistivity times λ is 10.4 × 10⁻¹⁶ Ω m² along b, 10.9 along a and 19.3 along c, with a harmonic mean of 12.5.", "The remaining notes are on the crystal's structure and ground state.", "The crystal's relaxation moved far from the starting structure."]}, "run_times": {"this_property": ["Our DFT code, r²SCAN single point with band energies (8 atoms, 288 k-points, bands at 90 k-points): 34 s on 4 vCPUs (AMD EPYC).", "Our DFT code, r²SCAN single point with band energies, 12 runs (8 atoms, 288 k-points): from 19 s (bands at 240 k-points) to 30 s (bands at 1,050 k-points) on 16 vCPUs (AMD EPYC), summing to 4.9 min.", "BoltzTraP2, band interpolation and Boltzmann transport, 4 runs (8 atoms): from 13 s (7 bands, 90 irreducible k-points) to 42 s (9 bands, 1,555 irreducible k-points) on 4 vCPUs (AMD EPYC), summing to 94 s.", "BoltzTraP2, band interpolation and Boltzmann transport (8 atoms, 9 bands, 4,199 irreducible k-points): 74 s on 32 vCPUs (AMD EPYC).", "Together these used 2.1 vCPU-hours."]}}